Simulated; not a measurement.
{"property": "segregation of a dopant, solute or vacancy to a planar fault", "host": "Ti", "host_structure": "hcp", "fault": "top of the slip by 1/3[-1 2 -1 0] on (1 0 -1 0)", "guest": "Pb on a site of Ti", "series": ["Guests on sites of Ti at the top of the slip by 1/3[-1 2 -1 0] on (1 0 -1 0) in hcp Ti"], "definition": "A segregation energy is that of the cell with the guest at a site, less that with it at the reference, 11.1 Å from the fault's middle. A negative one means that the fault binds the guest. The crystal has slipped by 0.35 of the vector, where its energy is highest, so a negative one lowers the barrier to slip.", "method": "r²SCAN, with plane waves and PAW, in a fixed periodic cell of 144 sites, in which the faults lie 23 Å apart and the guest 11.0 Å from its images. The learned potential PET-MAD, which knows no charge, relaxed 15 starts, with the guest or its neighbours pushed off each site. r²SCAN relaxed every atom, from each ideal site, keeping each start's symmetry, with each atomic plane's centre held sideways. The plane waves faded out smoothly about a cutoff of 360 eV, with Gaussian smearing of 0.2 eV, and energies are taken to zero width. It was relaxed on 3×3×1 k-points, and its energy is on 6×6×2. The DFT code's search for lower electronic states ran on each final structure, on the coarser mesh, and included magnetic ones. PBEsol and RPBE repeated the main sites as single points on r²SCAN's structures, at 330 and 330 eV. The structures were scaled by 0.989 for PBEsol and 1.011 for RPBE, which brings the pure host to that functional's own volume. There is no spin–orbit coupling, and no vibration or temperature. Neighbours are listed out to 3.51 Å, or to 1.22 times the nearest one's distance if that is more.", "known_errors": "These segregation energies haven't been checked against measurements. Wider or longer cells, or denser k-meshes, moved the energies of ten substitutional solutes in nonmagnetic elemental metals by 0.005 eV (5%) on average, and at most by 0.02. Larger cells weren't tried in compounds. A search with three times the starts and no symmetry changed one of 13 cases drawn at random, none of them an interstitial, by over 0.01 eV. That was Ni in TiN, by 0.06, which can leave its site in several directions. A metal's expansion is an estimate, corrected by the finer mesh's stress and a guessed stiffness, and can differ by 0.05 Å from its relaxed structure's.", "doubts": ["Some of these results are doubtful; see the notes after them."], "segregation_energy_on_the_site_nearest_the_fault's_middle_eV": {"PBEsol": -0.15, "RPBE": -0.197}, "lowest_site_near_the_fault": {"height_ang": -1.85, "segregation_energy_eV": {"PBEsol": -0.302, "RPBE": -0.359}}, "sites": [{"height_ang": -0.81, "segregation_energy_eV": {"PBEsol": -0.15, "RPBE": -0.197}, "r2SCAN": {"without_the_guest": {"neighbours_ang": "1 Ti at 2.703, 6 Ti at 2.935, 2 Ti at 2.994, 2 Ti at 3.014, 2 Ti at 3.416", "moment_muB": -0.44}, "neighbours_ang": "1 Ti at 2.840, 1 Ti at 3.014, 4 Ti at 3.032, 2 Ti at 3.050, 1 Ti at 3.057, 1 Ti at 3.096, 1 Ti at 3.103, 2 Ti at 3.448", "move_off_the_site_ang": 0.07, "moment_muB": 0.02}}, {"height_ang": -1.85, "segregation_energy_eV": {"PBEsol": -0.302, "RPBE": -0.359}, "r2SCAN": {"without_the_guest": {"neighbours_ang": "1 Ti at 2.703, 2 Ti at 2.801, 2 Ti at 2.898, 6 Ti at 2.935", "moment_muB": 0.41}, "neighbours_ang": "1 Ti at 2.787, 2 Ti at 2.898, 2 Ti at 2.955, 2 Ti at 2.969, 1 Ti at 3.010, 2 Ti at 3.026, 1 Ti at 3.053", "move_off_the_site_ang": 0.12, "moment_muB": 0.01}}, {"height_ang": -3.42, "r2SCAN": {"without_the_guest": {"neighbours_ang": "2 Ti at 2.801, 4 Ti at 2.898, 2 Ti at 2.936, 2 Ti at 2.957, 2 Ti at 2.994", "moment_muB": 0.0}, "neighbours_ang": "2 Ti at 2.869, 4 Ti at 2.951, 2 Ti at 2.960, 1 Ti at 2.987, 1 Ti at 2.997, 1 Ti at 3.042, 1 Ti at 3.058", "move_off_the_site_ang": 0.01, "moment_muB": 0.0}}, {"height_ang": -9.42, "r2SCAN": {"without_the_guest": {"neighbours_ang": "2 Ti at 2.866, 4 Ti at 2.879, 6 Ti at 2.936", "moment_muB": -0.01}, "neighbours_ang": "2 Ti at 2.926, 4 Ti at 2.943, 4 Ti at 2.967, 2 Ti at 2.976", "move_off_the_site_ang": 0.01, "moment_muB": 0.0}}, {"height_ang": 11.1, "role": "the reference", "stands_at_eV": 0.0, "r2SCAN": {"without_the_guest": {"neighbours_ang": "2 Ti at 2.866, 4 Ti at 2.876, 4 Ti at 2.936, 2 Ti at 2.943", "moment_muB": -0.0}, "neighbours_ang": "2 Ti at 2.924, 4 Ti at 2.941, 2 Ti at 2.967, 2 Ti at 2.971, 2 Ti at 2.979", "move_off_the_site_ang": 0.0, "moment_muB": 0.0}}], "clean_fault_r2SCAN": {"energy_mJ_per_m2": 294, "expansion_along_the_normal_ang": 0.18, "volume_for_each_site_ang3": 17.45}, "perfect_crystal_r2SCAN": {"space_group": "P6_3/mmc (194)", "unstrained_cell_to_which_the_indices_refer": {"a_ang": 2.936, "b_ang": 2.936, "c_ang": 4.639, "alpha": 90.0, "beta": 90.0, "gamma": 120.0}, "bulk_modulus_at_fixed_shape_and_sites_GPa": 117}, "structures_r2SCAN": {"about": "The atoms are those nearest the guest, in Å from it, with z along the fault's normal.", "cell_ang": [[5.872, -9.278, 0.0], [5.872, 9.278, 0.0], [0.44, 0.0, 23.067]], "at_a_height_of_-0.81_ang": ["Pb 0.000 0.000 0.000", "Ti 0.520 0.000 2.792", "Ti -3.013 0.000 -0.060", "Ti -1.444 2.397 -1.167", "Ti -1.444 -2.397 -1.167", "Ti 1.529 2.358 -1.141", "Ti 1.529 -2.358 -1.141", "Ti -1.016 2.419 1.555", "Ti -1.016 -2.419 1.555", "Ti -1.412 0.000 -2.711", "Ti 3.095 0.000 0.077", "Ti 1.508 0.000 -2.712", "Ti 1.972 2.329 1.606", "Ti 1.972 -2.329 1.606", "Ti -2.433 0.000 2.636", "Ti 0.035 2.356 -3.622", "Ti 0.035 -2.356 -3.622", "Ti 3.417 0.000 2.705", "Ti 0.018 4.614 -0.118", "Ti 0.018 -4.614 -0.118", "Ti -3.896 -2.303 1.607", "Ti -3.896 2.303 1.607", "Ti 0.479 2.332 4.173", "Ti 0.479 -2.332 4.173", "Ti -4.365 -2.322 -1.069", "Ti -4.365 2.322 -1.069", "Ti -4.361 0.000 -2.672", "Ti 4.399 0.000 -2.699", "Ti -2.880 -2.315 -3.611", "Ti -2.880 2.315 -3.611"], "at_the_reference": ["Pb 0.000 0.000 0.000", "Ti 0.002 -2.374 -1.708", "Ti 0.002 2.374 -1.708", "Ti -1.488 -2.377 0.886", "Ti -1.488 2.377 0.886", "Ti 1.490 -2.377 0.884", "Ti 1.490 2.377 0.884", "Ti -2.966 0.000 -0.037", "Ti 2.968 0.000 -0.038", "Ti 1.457 0.000 2.589", "Ti -1.455 0.000 2.590", "Ti -1.505 0.000 -2.570", "Ti 1.508 0.000 -2.570", "Ti -2.969 -2.347 -1.711", "Ti -2.969 2.347 -1.711", "Ti 2.971 -2.349 -1.712", "Ti 2.971 2.349 -1.712", "Ti 0.001 -2.359 3.458", "Ti 0.001 2.359 3.458", "Ti 0.001 4.612 -0.012", "Ti 0.001 -4.612 -0.012", "Ti -1.473 -2.323 -4.225", "Ti -1.473 2.323 -4.225", "Ti 1.475 -2.323 -4.224", "Ti 1.475 2.323 -4.224", "Ti 4.405 -2.320 0.846", "Ti 4.405 2.320 0.846", "Ti -2.920 -2.326 3.417", "Ti -2.920 2.326 3.417", "Ti 2.922 -2.326 3.417"]}, "notes_on_the_results": {"doubts": ["r²SCAN gave the host's atoms moments of up to 0.63 μB, though it isn't a magnet, and magnetised the fault even without a guest. It tends to overstate metals' magnetism."]}, "run_times": ["r²SCAN relaxation of the perfect crystal, in the DFT code (2 atoms): 17 s on 8 vCPUs (AMD EPYC).", "r²SCAN single points of the perfect crystal, in the DFT code (18 atoms): 259 s on 8 vCPUs (AMD EPYC).", "r²SCAN relaxations and single points along a slip, in the DFT code, 2 runs (18 atoms): 1,032 to 3,156 s each on 16 vCPUs (AMD EPYC).", "a search of a guest's sites and forms on the learned potential PET-MAD (144 atoms): 40 s on 16 vCPUs (AMD EPYC).", "r²SCAN runs of the wide cell without a guest, in the DFT code, 2 runs (144 atoms): 131 to 595 s each on 16 vCPUs (AMD EPYC, Intel Xeon 6975P-C).", "r²SCAN relaxation and single point of a guest at one site, in the DFT code, 5 runs (144 atoms): 4,698 to 14,894 s each on 32 vCPUs (AMD EPYC, Intel Xeon).", "PBEsol search for the perfect crystal's volume, in the DFT code (2 atoms): 5 s on 8 vCPUs (AMD EPYC).", "PBEsol single points on r²SCAN's structures, in the DFT code, 3 runs (144 atoms): 1,398 to 4,219 s each on 16 vCPUs (Intel Xeon, Intel Xeon Platinum 8488C).", "RPBE search for the perfect crystal's volume, in the DFT code (2 atoms): 7 s on 8 vCPUs (AMD EPYC).", "RPBE single points on r²SCAN's structures, in the DFT code, 3 runs (144 atoms): 965 to 7,249 s each on 16 vCPUs (AMD EPYC, Intel Xeon)."]}